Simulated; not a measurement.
{"film": "amorphous InGaZnO₄ of low density (5.53 g/cm³)", "defect": "one H in an oxygen vacancy", "series": "Single H atoms in oxygen vacancies in amorphous InGaZnO₄ of low density (5.53 g/cm³), from site to site", "method": "Plane-wave PAW DFT in our DFT code, at the one k-point (¼, ¼, ¼) and at the film's own fixed lattice. r²SCAN found the structures, with the middle of a smooth cutoff at 330 eV in the searches and then at 540 eV. HSE06, DD-PBE0 and HISS are single points at those structures, at 510 eV. DD-PBE0 has 1/ε∞ = 0.292 of exact exchange, by the film's calculated ε∞, and HISS is a double range-separated hybrid. An even number of electrons was relaxed without spin, and then tested for a lower magnetic state in r²SCAN, but in the hybrids only at saddles with a narrow gap. \"HSE06, relaxed\" is no single point, but has each structure converged again in HSE06. At each charge DFT relaxed starting structures about the site, and for a full shell that stayed there a learned potential proposed more. The lowest form at the site was taken, which needn't be the lowest in the cell. Where hops were searched, it then settled, step by step, into any lower minimum that it reaches with its electrons kept, either over less than 0.2 eV or, if that minimum is no hop away, by a way no higher than its lowest hop. Values are for the settled form unless they say otherwise. Only forms with the H on metal were searched, and a hydroxyl beside trapped electrons may lie lower. Further electrons count as the defect's if a metal within 4.2 Å of the H has a good share of them, so their trap may be a new bond beside it. Some starts at −1 moved metals or an O by 1 to 3 Å to make room for one, and how fast such a form arises is unknown. The learned potential followed up only the first round of those starts, and only where that gave a new or lower form. A hop moves an O or H by over 1.5 Å to another site, or changes what an H is bonded to. It keeps any trapped electrons at every minimum and saddle on its way, and in r²SCAN has a barrier back of at least 0.15 eV. Its barrier is r²SCAN's highest saddle over the start, with no zero-point energy or correction for images. Where it has several, those within 0.1 eV of that one were tested too, and some lower ones, as where its prefactor is large. Its rate adds the waiting time over any of them that lengthens the wait by a quarter or more in some method. An untested one may still be the slowest. A rate is along that one way, and counts no time in any minimum but the start. A hop's end may fall further. A single hop may be undone, so these aren't the activation energies of diffusion. Climbing-image nudged elastic bands (NEBs) ran towards the likeliest neighbouring minima. A saddle was sought at each hump, and any that converged was relaxed down both sides, until saddles, or NEBs with no hump, joined the two ends, or a few rounds had run. The lowest hops found are given, with each sort of end in turn. Rates are from harmonic transition-state theory with quantum modes and no thermal expansion, times Skodje and Truhlar's tunnelling factor for a parabolic barrier. A prefactor is one saddle's rate divided by exp(−barrier/kT), so it includes the zero-point energy, which the barrier leaves out. Every method's rate has r²SCAN's prefactor, in which any other mode within 15 cm⁻¹ of zero counts as 15. The modes are the whole cell's, at the lower cutoff. Structures and charges are r²SCAN's. In, Ga and Zn count as bonded to O within 2.65, 2.35 and 2.5 Å, and to H within 2.45, 2.2 and 2.25. A bond to O is broken or made if it passes that by 0.15 Å on both sides. Coordinates are in Å from the O, the vacant site, the H or the middle of two H.", "film's_making": "The film is modelled by 8 cubic, periodic and stoichiometric cells of 168 atoms, with no surface and no hydrogen of their own. A learned potential cooled each from a melt, at 10 K/ps from 1,900 to 700 K, in a swollen box that it then released, which left it less dense, with wider voids. r²SCAN relaxed the cells to zero pressure, though a cube keeps a shear stress of about 1 GPa, and aged them: it put a vacancy (neutral, and +2) or a proton at each O, or a hydride beside each metal atom, relaxed, undid that and relaxed again, and kept any form that was over 0.04 eV lower with no O–O or metal–metal bond. A wider search can still find lower ones. A sputtered or ALD film isn't made so, and its structure may differ.", "known_errors": "At 34 sites r²SCAN's search was repeated with twice the effort and another seed. Of their 50 lowest barriers, 37 stayed within 0.05 eV. The rest moved by a median of 24%, and three several-fold, mostly as the defect began in another form. At the full cutoff and with opposite finite differences, 12 hops' r²SCAN prefactors moved by 0.08 of a decade (root mean square; 20%), but the harmonic approximation itself wasn't tested. Converged again in cells eight times as large, in r²SCAN at the lower cutoff, 61 barriers moved by 0.10 eV (root mean square; 12% of their mean), and most where the defect rearranges the film widely. Nine more had saddles whose filled level lay over r²SCAN's conduction edge or within 0.3 eV of it, and at least four of those ionised. Even with their electrons kept at the defect, the nine fell by 25% on average (17% in HSE06 at those structures), and two by over 75%. At the same structures, 31 r²SCAN barriers differed in VASP by 0.05 eV (root mean square; 6%). Against the RPA at the same structures, 36 barriers of defects with H were on average 12% lower in r²SCAN, and 7 to 8% in HSE06 and DD-PBE0, while HISS's scattered by 12%. For 24 of bare vacancies, the root mean square difference was 5% in HSE06 and DD-PBE0, 10% in r²SCAN and 14% in HISS.", "lab_check": "We found no measured barrier or rate that is known to be this defect's, so these values are unchecked. Models of films' anneals and transistors' drift that were built on like calculations have missed their tests against measurements.", "cell": {"atoms": "In24 Ga24 Zn24 O96", "side_Å": 13.27, "film's_density_g/cm³": 5.53}, "site": "cell 6, site 164 (InGaZn2), an O that was chosen at random, apart from its cell's others", "charges": [{"charge": "+1", "start": {"vacant_O_site_in_the_perfect_film": {"its_metals_(and_how_many_O_each_has)": "Ga at 1.83 Å (4 O), Zn at 1.98 Å (4 O), In at 2.16 Å (5 O), Zn at 2.49 Å (5 O)", "Bader_charge_e": -1.31, "electron's_potential_energy_over_the_mean_at_O_eV": 0.01}, "hydrogen_is": "H on metal", "hydrogen": [{"nearest_O_Å": 2.618, "its_metals": "Ga at 1.69 Å (4 O), Zn at 1.77 Å (3 O)", "Bader_charge_e": -0.47}]}, "search": "36 relaxations at neighbouring places, 19 NEBs and 23 saddles", "hops": [{"hop": "from H on metal to a hydroxyl", "saddles_on_the_way": 1, "H_moves_Å": [1.9], "film's_change": {"furthest_move": "O by 0.40 Å", "bonds_made": "1 Zn–O"}, "saddle": {"its_unstable_mode_moves_most": "H", "hydrogen": [{"nearest_O_Å": 1.401, "next_O_Å": 2.47, "between_those_O_Å": 2.75, "nearest_O's_metals": "Ga at 1.89 Å (4 O), Zn at 2.00 Å (4 O), In at 2.26 Å (5 O)", "its_metals": "Ga at 1.76 Å (3 O), Zn at 2.19 Å (3 O)", "Bader_charge_e": -0.01}], "atoms_within_3.5_Å_of_the_moving_H_xyz": "H 0.00 0.00 0.00; O -0.34 -1.36 0.08; Ga 1.73 0.28 0.16; Zn 0.02 1.79 -1.25; Zn -1.98 -0.72 1.03; O 1.85 -0.73 -1.46; Ga 0.47 -1.98 -1.51; O 2.21 -1.13 1.27; O -2.82 -0.08 -0.65; O -0.87 1.00 -2.82; Ga -2.08 -0.32 -2.32; In 0.79 -2.66 1.54; O -2.05 0.82 2.29; In -1.28 2.58 1.40; O -1.45 2.93 -0.62; O -0.95 -1.83 -2.67; O 3.09 1.40 0.68", "imaginary_wavenumber_cm⁻¹": 1299}, "end": {"hydrogen_is": "a hydroxyl", "hydrogen": [{"nearest_O_Å": 0.987, "next_O_Å": 2.49, "between_those_O_Å": 2.8, "nearest_O's_metals": "Ga at 1.93 Å (4 O), Zn at 2.18 Å (5 O), In at 2.26 Å (5 O)", "Bader_charge_e": 0.5}], "trapped_electrons": {"of_the_highest_filled_level": "Ga with 3 O has 19% (and gains 0.79 e), Zn with 3 O has 15% (and gains 0.35 e)", "closest_of_those_metals": "Ga–Zn at 2.54 Å, against 3.13 in the perfect film"}}, "end_over_the_start_eV": {"r²SCAN": 0.73, "HSE06": 0.75, "DD-PBE0": 0.79, "HISS": 0.89, "HSE06, relaxed": 0.75}, "barrier_eV": {"r²SCAN": 1.36, "HSE06": 1.43, "DD-PBE0": 1.49, "HISS": 1.64, "HSE06, relaxed": 1.43}, "barrier's_range_across_methods": {"eV": 0.28, "percent_of_their_mean": 19}, "zero-point_change_eV": -0.06, "rates": {"100 °C": {"prefactor_THz": 180.0, "log10_of_the_rate_per_second": {"r²SCAN": -4.1, "HSE06": -5.1, "DD-PBE0": -5.8, "HISS": -7.9, "HSE06, relaxed": -5.1}, "range_in_decades": 3.8, "H's_rate_over_D's": 3.7}, "250 °C": {"prefactor_THz": 59.0, "log10_of_the_rate_per_second": {"r²SCAN": 0.7, "HSE06": 0.0, "DD-PBE0": -0.5, "HISS": -2.0, "HSE06, relaxed": 0.0}, "range_in_decades": 2.7, "H's_rate_over_D's": 2.1}, "400 °C": {"prefactor_THz": 40.0, "log10_of_the_rate_per_second": {"r²SCAN": 3.4, "HSE06": 2.9, "DD-PBE0": 2.5, "HISS": 1.3, "HSE06, relaxed": 2.9}, "range_in_decades": 2.1, "H's_rate_over_D's": 1.7}}}, {"hop": "H moves among the metals", "saddles_on_the_way": 1, "H_moves_Å": [3.05], "film's_change": {"furthest_move": "O by 2.14 Å", "move_over_0.5_Å": "4 O and 1 In", "bonds_broken": "2 In–O and 1 Zn–O", "bonds_made": "1 In–O and 2 Zn–O"}, "saddle": {"its_unstable_mode_moves_most": "H", "hydrogen": [{"nearest_O_Å": 2.327, "its_metals": "Zn at 1.60 Å (3 O), In at 1.95 Å (4 O)", "Bader_charge_e": -0.41}], "atoms_within_3.5_Å_of_the_moving_H_xyz": "H 0.00 0.00 0.00; Zn 0.98 -1.02 -0.75; In -0.89 -0.50 1.66; O -2.32 -0.11 0.13; O 0.78 0.63 2.23; Ga -1.93 1.17 -1.21; O 2.08 -1.60 0.88; O 2.04 0.07 -1.88; O 0.01 -2.08 -2.09; O -2.05 2.57 0.03; In 2.72 0.18 1.84; O -0.86 1.76 -2.71; Zn 1.03 1.28 -3.02", "imaginary_wavenumber_cm⁻¹": 28}, "end": {"hydrogen_is": "H on metal", "hydrogen": [{"nearest_O_Å": 2.469, "its_metals": "Zn at 1.69 Å (3 O), Ga at 1.69 Å (4 O)", "Bader_charge_e": -0.45}]}, "end_over_the_start_eV": {"r²SCAN": 1.28, "HSE06": 1.34, "DD-PBE0": 1.39, "HISS": 1.54, "HSE06, relaxed": 1.31}, "barrier_eV": {"r²SCAN": 1.56, "HSE06": 1.6, "DD-PBE0": 1.63, "HISS": 1.76, "HSE06, relaxed": 1.59}, "barrier's_range_across_methods": {"eV": 0.21, "percent_of_their_mean": 13}, "zero-point_change_eV": 0.0, "rates": {"100 °C": {"prefactor_THz": 1.2, "log10_of_the_rate_per_second": {"r²SCAN": -8.9, "HSE06": -9.5, "DD-PBE0": -9.9, "HISS": -11.7, "HSE06, relaxed": -9.3}, "range_in_decades": 2.8, "H's_rate_over_D's": 1.0}, "250 °C": {"prefactor_THz": 1.3, "log10_of_the_rate_per_second": {"r²SCAN": -2.9, "HSE06": -3.3, "DD-PBE0": -3.6, "HISS": -4.9, "HSE06, relaxed": -3.2}, "range_in_decades": 2.0, "H's_rate_over_D's": 1.0}, "400 °C": {"prefactor_THz": 1.3, "log10_of_the_rate_per_second": {"r²SCAN": 0.5, "HSE06": 0.1, "DD-PBE0": -0.1, "HISS": -1.1, "HSE06, relaxed": 0.2}, "range_in_decades": 1.5, "H's_rate_over_D's": 1.0}}}, {"hop": "from H on metal to a hydroxyl", "saddles_on_the_way": 1, "H_moves_Å": [2.63], "film's_change": {"furthest_move": "In by 1.30 Å", "move_over_0.5_Å": "2 In, 4 O and 1 Zn", "bonds_broken": "2 In–O", "bonds_made": "2 In–O and 3 Zn–O"}, "saddle": {"its_unstable_mode_moves_most": "H", "hydrogen": [{"nearest_O_Å": 1.332, "next_O_Å": 2.57, "between_those_O_Å": 3.2, "nearest_O's_metals": "Zn at 2.11 Å (4 O), In at 2.14 Å (4 O), In at 2.16 Å (5 O)", "its_metals": "Ga at 1.96 Å (3 O), Zn at 2.12 Å (3 O), In at 2.31 Å (4 O)", "Bader_charge_e": 0.05}], "atoms_within_3.5_Å_of_the_moving_H_xyz": "H 0.00 0.00 0.00; O -0.06 1.02 0.85; Ga 0.88 -1.67 -0.52; Zn -0.64 -0.02 -2.02; In -2.14 0.62 0.59; In 2.09 1.21 0.66; O 2.48 -0.67 -0.13; O -2.15 1.08 -1.40; O 0.52 1.12 -3.04; O -2.82 -1.13 1.51; Zn -0.35 2.46 2.37; O 1.42 -3.07 0.56", "imaginary_wavenumber_cm⁻¹": 1330}, "end": {"hydrogen_is": "a hydroxyl", "hydrogen": [{"nearest_O_Å": 0.968, "next_O_Å": 2.35, "between_those_O_Å": 2.78, "nearest_O's_metals": "Zn at 1.93 Å (4 O), In at 2.12 Å (5 O)", "Bader_charge_e": 0.58}], "trapped_electrons": {"of_the_highest_filled_level": "Ga with 3 O has 25% (and gains 0.78 e), Zn with 3 O has 20% (and gains 0.38 e)", "closest_of_those_metals": "Ga–Zn at 2.49 Å, against 3.13 in the perfect film"}}, "end_over_the_start_eV": {"r²SCAN": 0.32, "HSE06": 0.39, "DD-PBE0": 0.43, "HISS": 0.63, "HSE06, relaxed": 0.37}, "barrier_eV": {"r²SCAN": 1.59, "HSE06": 1.65, "DD-PBE0": 1.72, "HISS": 1.9, "HSE06, relaxed": 1.65}, "barrier's_range_across_methods": {"eV": 0.32, "percent_of_their_mean": 19}, "zero-point_change_eV": -0.12, "rates": {"100 °C": {"prefactor_THz": 6700.0, "log10_of_the_rate_per_second": {"r²SCAN": -5.6, "HSE06": -6.5, "DD-PBE0": -7.4, "HISS": -9.9, "HSE06, relaxed": -6.5}, "range_in_decades": 4.3, "H's_rate_over_D's": 4.6}, "250 °C": {"prefactor_THz": 1600.0, "log10_of_the_rate_per_second": {"r²SCAN": -0.1, "HSE06": -0.7, "DD-PBE0": -1.3, "HISS": -3.1, "HSE06, relaxed": -0.7}, "range_in_decades": 3.1, "H's_rate_over_D's": 2.3}, "400 °C": {"prefactor_THz": 950.0, "log10_of_the_rate_per_second": {"r²SCAN": 3.1, "HSE06": 2.6, "DD-PBE0": 2.1, "HISS": 0.7, "HSE06, relaxed": 2.6}, "range_in_decades": 2.4, "H's_rate_over_D's": 1.8}}}]}], "note_on_the_runs": "A run of rough relaxations has up to four, with the time of all and the steps of the longest.", "run_times": ["rough r²SCAN relaxations of a search, in our DFT code, 9 runs (168 atoms): 299 to 572 s each on 8 vCPUs (AMD EPYC).", "rough r²SCAN bands, with their saddles and descents, in our DFT code, 19 runs (168 atoms): 426 to 2,391 s each on 8 vCPUs (AMD EPYC).", "r²SCAN saddle search and single point, in our DFT code, 3 runs (168 atoms): 310 to 382 s each on 8 vCPUs (AMD EPYC).", "single points in HSE06, DD-PBE0, HISS, with the search for lower states, in our DFT code, 5 runs (168 atoms): 39 to 50 s each on one H200.", "HSE06 saddle search and single point, in our DFT code, 3 runs (168 atoms): 34 to 44 s each on one H200.", "r²SCAN relaxation and single point, in our DFT code, 3 runs (168 atoms): 254 to 301 s each on 8 vCPUs (AMD EPYC).", "HSE06 relaxation and single point, in our DFT code, 3 runs (168 atoms): 22 to 47 s each on one H200.", "the whole cell's rough r²SCAN force constants, by finite differences, in our DFT code, 4 runs (168 atoms): 180 to 199 s each on one H200.", "single points in HSE06, DD-PBE0, HISS, with the search for lower states, in our DFT code (168 atoms): 46 s on one H100."]}